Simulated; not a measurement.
{"property": "local vibrational modes of a defect", "host": "silicon", "formula": "Si", "defect": "an interstitial C", "symbol": "C_i", "charge": "0", "space_group_of_the_host": "Fd-3m", "series": ["Local modes of an interstitial atom in silicon", "Local modes of C_i in silicon, by charge", "Local modes of C_i(0) across hosts"], "method": "Every value is calculated by DFT, and not measured, in the plane-wave PAW program VASP 6.6.1, and is in the meta-GGA r²SCAN unless it's under another method's name. The cell has 216 sites, on the lattice of r²SCAN in our DFT code, with one mean-value k-point, a cutoff of 500 eV and the PAW files C_GW_new and Si. Each run began with a rough one in PBEsol. The form and spin that it starts from were the lowest at this charge in HSE06, in a search of many sites, shapes and spins in our DFT code, on an earlier build, in which this charge is stable for some Fermi levels. That leaves out states whose carrier spreads into the host's bands. Such a search misses a lower form in about 4% of cases. r²SCAN relaxed that start, and moved the light atom (C#1) by ±0.02 Å along three axes. The other force constants began as the perfect supercell's in r²SCAN, with guessed springs for new bonds. Those that a local mode needs were then calculated, by further moves along it, until at least 95% of it lay along calculated moves. That analysis is by our own code. To compare methods, r²SCAN, the screened hybrid HSE06 and the GGAs PBEsol and RPBE were each set to relax the defect in a cell of 64 sites with one k-point, and to move it there along the highest of those modes, up to three (only the highest of a degenerate set), allowing for a small change in their shape. All keep that one lattice. Each method's own would change its values. There is no dispersion term, spin–orbit coupling, temperature or zero-point expansion of the lattice.", "lab_check": "For modes of heavier atoms, r²SCAN passed a check against 45 measured lines in semiconductors, with none in an oxide. It found no mode for one. Its harmonic values of the rest were 2.0% off on average and 9% at worst, and its changes between defects in one host were 8% off, with the right sign in 269 of the 270 that were over 3%. HSE06 was about 2% off, and PBEsol and RPBE 3 to 4% too low. Over both H and heavier atoms, 45 isotope shifts were 4.6% off. Most of the measured lines were read in abstracts, reviews and tables, and no mode in a gap of the host's bands was among them.", "known_error": "In four defects in silicon, a 2×2×2 k-mesh changed the local modes in this cell by at most 1.3%. But it changed the two of H beside Pt by 6% and 25%, and H beside Ag didn't converge on it, so a defect with a deep level and a soft bond can be much further off. Harder PAW files at 950 eV changed 115 defects' modes by 0.5% on average and 7% at most. Moving every atom changed three defects' by at most 0.2%. A mode near a band's edge can count as local in one cell and not in another, and one can be missed if it's weakly localised, above all in a gap, or if it lies mostly on a displaced neighbour. Under 1,000 cm⁻¹ HSE06's values, which come from its forces, are now and then rough. ", "definitions": "A local mode here lies outside the perfect crystal's phonon bands (over 1% above their top, or in a gap and 2.5% clear of them), and has at least 30% of its kinetic energy on the light atoms and their neighbours. The defect's other atoms may have modes of their own, which are given apart, and only where they were calculated and lie over 2% above the bands. The point group is that of the atoms within about 3 Å of the defect, to 0.05 Å. Modes that it makes degenerate are given as one, at their mean, since the cell's shape and its k-points can split them, and can lower the point group too. Wavenumbers are harmonic unless they're called anharmonic, and are for each element's commonest isotope. Whether a mode shows in infrared absorption or Raman scattering isn't calculated. A light atom's force constants and own wavenumbers are with every other atom held, along its three principal axes, and aren't lines of a spectrum. Its quartiles are those of the wavenumbers among which its kinetic energy along that axis is shared once all atoms move. Inside the host's bands these are rough, since they rest mostly on the perfect crystal's force constants, and are no sharp lines. A small v is a vacancy.", "structure_in_r²SCAN": {"shape": "One C lies between the sites, with 3 Si at 1.73 to 1.81 Å.", "point_group": "C2v", "atoms_Å": {"C#1": "0.000 0.000 0.000", "Si#2": "-0.011 -0.014 1.733", "Si#3": "-1.229 1.226 -0.512", "Si#4": "1.226 -1.228 -0.512"}, "largest_force_left_eV/Å": 0.007}, "electrons_in_r²SCAN": {"net_spin_μB": 0, "least_gap_within_one_spin_at_the_k_point_eV": 0.56, "energies_of_other_net_spins_above_it_unrelaxed_with_64_sites_and_one_k_point_eV": {"2 μB": 0.4}}, "top_of_the_host's_phonon_bands_in_r²SCAN": "519 cm⁻¹, from the force constants of a perfect cell of 216 sites.", "local_modes": [{"r²SCAN_wavenumber_cm⁻¹": 946, "degeneracy": 1, "lies": "82% above the host's phonon bands", "shares_of_its_kinetic_energy": {"C#1": 0.81, "Si#3": 0.09, "Si#4": 0.07, "Si#2": 0.03}, "moves_for_a_longest_of_1": {"C#1": "0.67 -0.68 0.30", "Si#2": "0.00 0.00 -0.12", "Si#3": "-0.15 0.15 -0.07", "Si#4": "-0.13 0.13 0.05"}, "changes_of_bonds_with_those_moves": {"C#1–Si#2": -0.42, "C#1–Si#3": 1.22, "C#1–Si#4": -1.02}, "direction_of_C#1's_move": "18° from a ⟨110⟩ direction", "isotopes_in_r²SCAN": [{"change": "¹³C in place of ¹²C at C#1", "wavenumber_cm⁻¹": 915, "shift_cm⁻¹": -30.8}], "by_method_with_64_sites_and_one_k_point_cm⁻¹": {"r²SCAN": 964, "HSE06": 965, "PBEsol": 957, "RPBE": 949}, "methods'_range_as_%_of_their_mean": 1.7}, {"r²SCAN_wavenumber_cm⁻¹": 944, "degeneracy": 1, "lies": "82% above the host's phonon bands", "motion": "It mainly stretches Si#2–C#1.", "shares_of_its_kinetic_energy": {"C#1": 0.74, "Si#2": 0.23, "Si#4": 0.02}, "moves_for_a_longest_of_1": {"C#1": "0.25 -0.23 -0.94", "Si#2": "-0.01 0.00 0.36", "Si#4": "-0.08 0.07 0.04"}, "changes_of_bonds_with_those_moves": {"C#1–Si#2": 1.31, "C#1–Si#4": -0.7}, "direction_of_C#1's_move": "20° from a ⟨100⟩ direction", "isotopes_in_r²SCAN": [{"change": "¹³C in place of ¹²C at C#1", "wavenumber_cm⁻¹": 917, "shift_cm⁻¹": -26.8}, {"change": "³⁰Si in place of ²⁸Si at Si#2", "wavenumber_cm⁻¹": 936, "shift_cm⁻¹": -7.9}], "by_method_with_64_sites_and_one_k_point_cm⁻¹": {"r²SCAN": 940, "HSE06": 958, "PBEsol": 893, "RPBE": 903}, "methods'_range_as_%_of_their_mean": 7.0}], "light_atoms_in_r²SCAN": [{"atom": "C#1", "neighbours_Å": {"Si#2": 1.733, "Si#3": 1.81, "Si#4": 1.81}, "principal_axes": [{"axis": "0.71 -0.71 0.01", "force_constant_eV/Å²": 32.9, "own_wavenumber_cm⁻¹": 863, "quartiles_cm⁻¹": [940, 950, 950]}, {"axis": "0.02 0.00 -1.00", "force_constant_eV/Å²": 29.8, "own_wavenumber_cm⁻¹": 821, "quartiles_cm⁻¹": [480, 940, 940]}, {"axis": "-0.71 -0.71 -0.01", "force_constant_eV/Å²": 1.64, "own_wavenumber_cm⁻¹": 193, "quartiles_cm⁻¹": [130, 190, 230]}]}], "bonds_by_method_with_64_sites_and_one_k_point_Å": {"C#1–Si#2": {"r²SCAN": 1.734, "HSE06": 1.729, "PBEsol": 1.752, "RPBE": 1.75}}, "host_crystal": {"primitive_cell_Å": ["0.0000 2.7221 -2.7221", "-2.7221 -2.7221 0.0000", "0.0000 2.7221 2.7221"], "supercell_matrices": {"216 sites": [[-3, -6, -3], [-3, 0, 3], [-3, 0, -3]], "64 sites": [[-2, -4, -2], [-2, 0, 2], [-2, 0, -2]]}}, "run_times": ["r²SCAN relaxation, force constants and local modes, in VASP, in the main cell (217 atoms): 3,615 s on 32 vCPUs (AMD EPYC).", "r²SCAN relaxation and displacements, in VASP, in the small cell (65 atoms): 216 s on 16 vCPUs (AMD EPYC).", "HSE06 relaxation and displacements, in VASP, in the small cell (65 atoms): 365 s on 16 vCPUs (Intel Xeon).", "PBEsol relaxation and displacements, in VASP, in the small cell (65 atoms): 98 s on 16 vCPUs (Intel Xeon).", "RPBE relaxation and displacements, in VASP, in the small cell (65 atoms): 121 s on 16 vCPUs (AMD EPYC).", "r²SCAN single point at another spin, in VASP, in the small cell (65 atoms): 55 s on 16 vCPUs (AMD EPYC)."]}